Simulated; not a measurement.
{"formula": "VSbF10", "space_group": "P-1", "property": "Bader charges", "method": {"name": "r²SCAN+rVV10, with Bader's analysis of the density", "program": "our DFT code", "known_error": "In our tests on over 100 crystals, our DFT code's and VASP's mean charges of an element differed by 0.01 e in the median, and by about 0.3 e at most, in perchlorates, where our DFT code's match a calculation with all the electrons."}, "notes": ["Sites are numbered by element in the order of the structure's list, and are given only where an element's atoms differ by 0.05 e or more.", "A Bader charge is not an oxidation state: in a salt it's usually smaller, and in an alloy it also counts how the atoms share the space.", "Our own script averages the atoms' charges, and gives any maximum of the density on a bond between two like atoms of a non-metal or metalloid to those atoms.", "The values leave out spin–orbit coupling.", "The remaining notes are on the crystal's structure and ground state.", "The gap of a halide in r²SCAN+rVV10 is typically 25 to 35% too narrow, by our tests."], "caution": "The crystal's structure or ground state is in some doubt; see the notes after the results.", "values": {"mean_charges_e": {"V": 2.59, "Sb": 3.4, "F": -0.6}, "charges_of_unlike_sites_e": {"F1": -0.43, "F2": -0.47, "F3": -0.49, "F4": -0.68, "F5": -0.71, "F6": -0.69, "F7": -0.71, "F8": -0.69, "F9": -0.44, "F10": -0.68}, "mean_basin_volumes_Å3": {"V": 6.0, "Sb": 8.3, "F": 14.7}}, "structure": {"cell": {"a": 5.493, "b": 7.071, "c": 9.345, "alpha": 84.1, "beta": 73.52, "gamma": 80.49}, "sites": [["V", "2i", 0.1543, 0.3897, 0.2385], ["Sb", "2i", 0.4564, 0.2426, 0.6972], ["F", "2i", -0.0107, 0.2687, 0.162], ["F", "2i", 0.0909, 0.2804, 0.4141], ["F", "2i", 0.1622, 0.5928, 0.1208], ["F", "2i", 0.2202, 0.0709, 0.7391], ["F", "2i", 0.1941, 0.4514, 0.6556], ["F", "2i", 0.276, 0.9357, 0.2644], ["F", "2i", 0.3155, 0.5578, 0.3474], ["F", "2i", 0.3511, 0.3269, 0.892], ["F", "2i", 0.455, 0.2809, 0.1666], ["F", "2i", 0.4407, 0.7886, 0.5079]], "relaxed_in": "r²SCAN+rVV10", "starting_structure": "a guess, made by putting other elements into another crystal's structure, and relaxing or resizing it with learned potentials"}, "ground_state": {"method": "r²SCAN+rVV10", "program": "our DFT code", "energy_above_hull_meV_per_atom": 0, "magnetic_order": "none"}, "notes_on_the_results": {"notes": ["The basins leave out 6% of the cell, where the density is under 0.001 electrons per bohr³.", "The remaining notes are on the crystal's structure and ground state.", "The crystal's relaxation moved far from the starting structure."]}, "run_times": {"this_property": ["Our DFT code, r²SCAN+rVV10 single point with Bader charges (24 atoms, 120 k-points): 31 s on 16 vCPUs (AMD EPYC)."]}}